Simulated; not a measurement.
{"material": "Pm-3m SmRh(110) on Pnma MoO₃(100)", "family": "metals on semiconductors and insulators", "design": {"substrate": "MoO3", "film": "SmRh", "fit": 1}, "method": "One abrupt interface between two stoichiometric slabs in vacuum, at 0 K, with the film strained to the substrate. Indices are on the axes of each space group's standard setting. Each crystal was relaxed beforehand in r²SCAN+rVV10 in VASP. The learned potential PET-MAD ranked its faces and endings, and with D3 chose the arrangement, and but for magnetic metals and some other magnets set the film's thinning and inner displacements and each slab's far face, which DFT holds as they are. r²SCAN+rVV10 in our DFT code (PAW, 480 eV, dipole correction) relaxed up to 6 Å on each side of the interface, and the same atoms of each slab alone, for up to three pairs of endings. The values are those of the pair with the highest work of separation less the cost of its two cuts, which is the potential's less what the bare slabs gain in DFT. Band edges are those of the unstrained bulk crystals in HSE06, plus any spin–orbit shift from r²SCAN in VASP, lined up by the atoms' potentials in each slab's middle, and followed to the interface along any field there.", "check_against_measurements": {"summary": "The barriers were compared with published measurements on 249 pairs, whatever face was measured and with a pair's two barriers related by its measured gap, and were 0.45 eV off for electrons and 0.53 for holes (root mean square), with the largest misses on wide gaps. Their differences between two substrates under one metal beat predicting none, though for electrons only narrowly without the gaps of over 5 eV, but those between two metals on one substrate didn't: they were 0.44 eV off against 0.38, though 70% of those measured at 0.2 eV or more had the right sign. The works were compared with those of 62 pairs, mostly from liquid drops on ceramics or glass and then raised by 28% (the median by which the solid metals' calculated surface energies exceed their liquids' measured surface tensions), and were 0.76 J/m² too high on average, most of all on nitrides, SiC and diamond, and their differences were worse than predicting none (1.04 against 0.54 J/m²). The dipole is unchecked. Where two metals' barriers were calculated to differ by 0.65 eV or more, the measured difference was typically a third of that, so a ranking of metals is the calculation's, and may not hold in real contacts. The 25 electron barriers that were calculated at 0.6 eV or less, with 1.5 eV or more for holes, were 0.5 eV too low on average. About a fifth of the library was added after this comparison: most of its magnets, ordered alloys and semimetals, every crystal of over 24 atoms, and those with Pr, Nd or a noble gas. Eleven electron barriers with those metals, seven of them Cr's, were then 0.77 eV off, or 0.43 without Cr on BN, which was 2.2 eV too low. Three more were stopped unfinished.", "properties": {"electron barrier": {"bar": "missed, with an error in a change of substrate of 0.63 eV, against a bar of 0.40 and 1.31 for predicting no change", "least_change_taken_as_resolved": "0.65 eV"}, "hole barrier": {"bar": "missed, with an error in a change of substrate of 0.80 eV, against a bar of 0.40 and 1.71 for predicting no change", "least_change_taken_as_resolved": "0.8 eV"}}, "failed": {"a barrier's change between two metals on one substrate": "an error of 0.44 eV, against a bar of 0.40 and 0.38 for predicting no change", "work of separation": "an error in a change of 1.04 J/m², against a bar of 0.45 and 0.54 for predicting no change"}}, "warnings": ["The 4f electrons of Sm are held in the core, as for a trivalent atom, by pslibrary's PAW files with an added f projector that was set by agreement with VASP.", "Nothing tests how far the two crystals would react in time, or whether this interface could be grown. Other faces, endings or oxygen contents can give very different values."], "caution": "Some of these results are doubtful; see the notes after them.", "substrate": {"formula": "MoO3", "space_group": "Pnma", "lattice_lengths_A": [13.616, 3.687, 3.901], "face": "(100)", "cells_in_the_ending": 1, "outer_planes_before_relaxing": "O, MoO at 1.8 Å, O at 2.2 Å", "on_the_relaxed_bare_face": "each element's outermost atom lies at a depth of 0.0 Å for O and 1.7 Å for Mo", "hse06_gap_eV": 3.2, "r2scan_rvv10_gap_without_spin_orbit_coupling_eV": 2.25, "spin_orbit_coupling_included": true, "bare_ionisation_energy_eV": 9.57, "bare_electron_affinity_eV": 6.37}, "film": {"formula": "SmRh", "space_group": "Pm-3m", "lattice_lengths_A": [3.468, 3.468, 3.468], "face": "(110)", "cells_in_the_ending": 1, "outer_planes_before_relaxing": "SmRh, SmRh at 2.5 Å", "on_the_relaxed_bare_face": "each element's outermost atom lies at a depth of 0.0 Å for Sm and 0.3 Å for Rh", "note": "The lattice lengths are the unstrained crystal's, and the bare levels the strained film's.", "bare_work_function_eV": 3.52}, "fit": "5 cells of SmRh(110) on 6 of MoO₃(100), with [1-12] along [021], in 86.3 Å² and 194 atoms; the film is strained by +3.4% and −1.8% in the plane and −0.6% along its normal", "values": {"electron_barrier_eV": 0.19, "hole_barrier_eV": 3.02, "work_of_separation_J_per_m2": 2.6, "shortest_distance_across_A": 2.04, "interface_dipole_eV": -3.04}, "standard_errors": {"electron_barrier_eV": 0.2, "hole_barrier_eV": 0.2, "interface_dipole_eV": 0.2}, "definitions": {"electron_barrier_eV": "The substrate's conduction edge less the Fermi level.", "hole_barrier_eV": "The Fermi level less the substrate's valence edge.", "work_of_separation_J_per_m2": "The energy to part the interface into two relaxed slabs, with the film still strained.", "shortest_distance_across_A": "The shortest distance between an atom of the substrate and one of the film.", "interface_dipole_eV": "How far joining raises the film's levels against the substrate's, from where a common vacuum level puts them.", "standard_errors": "Rough allowances for tied endings, a field in a slab, charge in r²SCAN's bands or a semimetal's gap on the k-mesh. They aren't statistical, and leave out the method's own error."}, "search": ["the learned potential PET-MAD, with D3's dispersion, relaxed 32 placings, and has a work of separation of 2.68 J/m² for this one", "MoO₃ ends, before relaxing and in one cell of its face, in O, MoO at 1.8 Å, O at 2.2 Å", "SmRh ends, before relaxing and in one cell of its face, in SmRh, SmRh at 2.5 Å", "the potential has no spin, and was given Y in place of Sm"], "other_endings": [], "bonding": "shortest distance across 2.04 Å (Rh–O, the film's atom first); contacts within 1.17 times their covalent radii and 0.7 Å of both atoms' shortest: Rh–O 7.0 per nm² at 2.04–2.14 Å, Sm–O 18.5 per nm² at 2.17–2.98 Å", "structure": {"cell_A": [[7.374, 3.901, 0.0], [-7.374, 7.803, 0.0], [0.0, 0.0, 44.8]], "symbols": "O Mo O O O O Mo O O Mo O O O O Mo O O Mo O O O O Mo O O Mo O O O O Mo O O Mo O O O O Mo O O Mo O O O O Mo O O Mo O O O O Mo O O Mo O O O O Mo O O Mo O O O O Mo O O Mo O O O O Mo O O Mo O O O O Mo O O Mo O O O O Mo O O Mo O O O O Mo O O Mo O O O O Mo O O Mo O O O O Mo O O Mo O O O O Mo O O Mo O O O O Mo O O Mo O O O O Mo O Sm Rh Sm Rh Sm Rh Sm Rh Sm Rh Sm Rh Sm Rh Sm Rh Sm Rh Sm Rh Sm Rh Sm Rh Sm Rh Sm Rh Sm Rh Sm Rh Sm Rh Sm Rh Sm Rh Sm Rh Sm Rh Sm Rh Sm Rh Sm Rh Sm Rh", "substrate_atoms": 144, "positions_from_the_learned_potential_A": [[-2.77, 4.01, 7.16], [-2.77, 4.18, 8.82], [-2.77, 5.92, 9.03], [-0.93, 3.89, 9.36], [-2.77, 7.8, 11.19], [-0.93, 5.78, 11.49], [-0.92, 7.51, 11.72], [-0.92, 7.67, 13.39], [-2.77, 5.72, 13.98], [-2.77, 5.55, 15.65], [-2.77, 7.72, 15.87], [-0.92, 5.85, 16.18], [-2.77, 5.85, 18.0], [-0.92, 3.98, 18.31], [-0.92, 6.15, 18.53], [-0.92, 5.99, 20.2], [-2.77, 4.04, 20.79], [-2.73, 4.16, 22.45], [-2.73, 5.94, 22.69], [-0.85, 3.85, 23.17], [-2.77, 7.77, 25.3], [-0.97, 5.62, 25.04], [-0.91, 7.38, 25.14], [-0.8, 7.05, 27.14], [-2.77, 7.92, 7.16], [-2.77, 8.09, 8.82], [-2.77, 9.82, 9.03], [-0.93, 7.79, 9.36], [4.6, 3.9, 11.19], [-0.93, 9.68, 11.49], [6.45, 3.61, 11.72], [6.45, 3.77, 13.39], [-2.77, 9.62, 13.98], [-2.77, 9.45, 15.65], [4.61, 3.82, 15.87], [-0.92, 9.75, 16.18], [-2.77, 9.75, 18.0], [-0.92, 7.89, 18.31], [-0.92, 10.05, 18.53], [-0.92, 9.89, 20.2], [-2.77, 7.94, 20.79], [-2.78, 8.08, 22.44], [-2.78, 9.86, 22.67], [-0.96, 7.84, 23.12], [4.71, 3.93, 24.76], [-0.89, 9.49, 25.41], [6.46, 3.53, 25.19], [6.32, 3.54, 27.09], [-6.45, 7.92, 7.16], [-6.45, 8.09, 8.82], [0.92, 2.02, 9.03], [-4.61, 7.79, 9.36], [0.92, 3.9, 11.19], [2.76, 1.88, 11.49], [2.76, 3.61, 11.72], [2.77, 3.77, 13.39], [0.92, 1.82, 13.98], [0.92, 1.65, 15.65], [0.92, 3.82, 15.87], [2.77, 1.95, 16.18], [0.92, 1.95, 18.0], [-4.61, 7.89, 18.31], [2.77, 2.25, 18.53], [2.77, 2.08, 20.2], [-6.45, 7.94, 20.79], [-6.43, 8.07, 22.45], [0.97, 2.04, 22.7], [-4.57, 7.9, 23.19], [0.9, 3.86, 25.62], [2.87, 2.21, 25.09], [2.84, 4.13, 25.23], [3.42, 4.15, 27.13], [0.92, 4.01, 7.16], [0.92, 4.18, 8.82], [0.92, 5.92, 9.03], [2.76, 3.89, 9.36], [0.92, 7.8, 11.19], [2.76, 5.78, 11.49], [2.76, 7.51, 11.72], [2.77, 7.67, 13.39], [0.92, 5.72, 13.98], [0.92, 5.55, 15.65], [0.92, 7.72, 15.87], [2.77, 5.85, 16.18], [0.92, 5.85, 18.0], [2.77, 3.98, 18.31], [2.77, 6.15, 18.53], [2.77, 5.99, 20.2], [0.92, 4.04, 20.79], [0.92, 4.18, 22.44], [0.86, 5.96, 22.69], [2.72, 4.1, 23.14], [0.96, 7.75, 24.98], [2.84, 6.03, 25.54], [2.75, 8.21, 25.15], [2.99, 8.37, 27.1], [0.92, 7.92, 7.16], [0.92, 8.09, 8.82], [0.92, 9.82, 9.03], [2.76, 7.79, 9.36], [-6.46, 7.8, 11.19], [-4.61, 5.78, 11.49], [-4.61, 7.51, 11.72], [-4.61, 7.67, 13.39], [0.92, 9.62, 13.98], [0.92, 9.45, 15.65], [-6.45, 7.72, 15.87], [-4.61, 5.85, 16.18], [0.92, 9.75, 18.0], [2.77, 7.89, 18.31], [-4.61, 6.15, 18.53], [-4.61, 5.99, 20.2], [0.92, 7.94, 20.79], [0.91, 8.07, 22.44], [0.93, 9.84, 22.7], [2.75, 7.89, 23.06], [-6.49, 7.85, 24.97], [-4.68, 6.07, 25.17], [-4.62, 8.2, 25.34], [-5.25, 8.82, 27.16], [4.61, 4.01, 7.16], [4.61, 4.18, 8.82], [4.6, 5.92, 9.03], [6.45, 3.89, 9.36], [-2.77, 3.9, 11.19], [-0.93, 1.88, 11.49], [-0.92, 3.61, 11.72], [-0.92, 3.77, 13.39], [4.61, 5.72, 13.98], [4.61, 5.55, 15.65], [-2.77, 3.82, 15.87], [-0.92, 1.95, 16.18], [4.61, 5.85, 18.0], [6.45, 3.98, 18.31], [-0.92, 2.25, 18.53], [-0.92, 2.08, 20.2], [4.61, 4.04, 20.79], [4.62, 4.18, 22.44], [4.65, 5.95, 22.66], [6.49, 3.88, 23.05], [-2.81, 3.92, 24.73], [-0.93, 1.78, 25.26], [-0.98, 3.54, 25.3], [-1.79, 3.7, 27.04], [-2.61, 5.68, 37.64], [1.81, 9.19, 37.43], [-4.82, 6.85, 35.27], [-3.35, 4.12, 35.36], [-2.61, 5.68, 32.94], [1.81, 9.19, 32.94], [-4.71, 6.76, 30.64], [-3.3, 4.13, 30.63], [-2.52, 5.73, 27.81], [1.67, 9.28, 28.54], [0.34, 0.22, 37.64], [4.76, 3.73, 37.43], [5.5, 5.29, 35.27], [-0.4, 10.36, 35.36], [0.34, 0.22, 32.94], [4.76, 3.73, 32.94], [5.46, 5.32, 30.69], [-0.42, 10.34, 30.61], [-6.85, 8.02, 28.43], [4.82, 3.73, 28.64], [3.28, 6.46, 37.64], [0.34, 6.07, 37.43], [1.08, 7.63, 35.27], [2.55, 4.9, 35.36], [3.29, 6.46, 32.94], [0.34, 6.07, 32.94], [1.11, 7.62, 30.56], [2.59, 4.85, 30.52], [3.46, 6.3, 27.75], [0.59, 6.04, 28.51], [-1.14, 8.8, 37.64], [-4.08, 8.41, 37.43], [4.03, 2.17, 35.27], [-1.88, 7.24, 35.36], [-1.14, 8.8, 32.94], [-4.09, 8.41, 32.94], [-3.36, 9.92, 30.6], [-1.87, 7.23, 30.57], [-1.12, 9.08, 27.85], [-3.79, 8.2, 28.5], [1.81, 3.34, 37.64], [-1.13, 2.95, 37.43], [-0.4, 4.51, 35.27], [1.07, 1.78, 35.36], [1.81, 3.34, 32.94], [-1.14, 2.95, 32.94], [-0.38, 4.57, 30.59], [1.06, 1.83, 30.71], [1.68, 3.23, 27.96], [-0.88, 2.8, 28.66]], "relaxed_positions_A": [[-2.77, 4.01, 7.16], [-2.77, 4.18, 8.82], [-2.77, 5.92, 9.03], [-0.93, 3.89, 9.36], [-2.77, 7.8, 11.19], [-0.93, 5.78, 11.49], [-0.92, 7.51, 11.72], [-0.92, 7.67, 13.39], [-2.77, 5.72, 13.98], [-2.77, 5.55, 15.65], [-2.77, 7.72, 15.87], [-0.92, 5.85, 16.18], [-2.77, 5.85, 18.0], [-0.92, 3.98, 18.31], [-0.92, 6.15, 18.53], [-0.92, 5.99, 20.2], [-2.77, 4.04, 20.79], [-2.75, 3.97, 22.46], [-2.78, 6.04, 22.69], [-0.86, 4.04, 23.2], [-2.74, 8.0, 25.41], [-1.11, 5.81, 25.31], [-0.89, 7.66, 25.23], [-0.56, 7.28, 27.21], [-2.77, 7.92, 7.16], [-2.77, 8.09, 8.82], [-2.77, 9.82, 9.03], [-0.93, 7.79, 9.36], [4.6, 3.9, 11.19], [-0.93, 9.68, 11.49], [6.45, 3.61, 11.72], [6.45, 3.77, 13.39], [-2.77, 9.62, 13.98], [-2.77, 9.45, 15.65], [4.61, 3.82, 15.87], [-0.92, 9.75, 16.18], [-2.77, 9.75, 18.0], [-0.92, 7.89, 18.31], [-0.92, 10.05, 18.53], [-0.92, 9.89, 20.2], [-2.77, 7.94, 20.79], [-2.78, 7.88, 22.44], [-2.79, 9.93, 22.69], [-0.96, 7.95, 23.15], [4.66, 4.14, 24.77], [-0.86, 9.72, 25.25], [6.44, 3.72, 25.22], [6.2, 3.54, 27.16], [-6.45, 7.92, 7.16], [-6.45, 8.09, 8.82], [0.92, 2.02, 9.03], [-4.61, 7.79, 9.36], [0.92, 3.9, 11.19], [2.76, 1.88, 11.49], [2.76, 3.61, 11.72], [2.77, 3.77, 13.39], [0.92, 1.82, 13.98], [0.92, 1.65, 15.65], [0.92, 3.82, 15.87], [2.77, 1.95, 16.18], [0.92, 1.95, 18.0], [-4.61, 7.89, 18.31], [2.77, 2.25, 18.53], [2.77, 2.08, 20.2], [-6.45, 7.94, 20.79], [-6.41, 7.85, 22.44], [0.96, 2.13, 22.7], [-4.59, 8.05, 23.19], [0.92, 4.09, 25.52], [2.81, 2.39, 25.11], [2.83, 4.44, 25.21], [3.5, 4.41, 27.09], [0.92, 4.01, 7.16], [0.92, 4.18, 8.82], [0.92, 5.92, 9.03], [2.76, 3.89, 9.36], [0.92, 7.8, 11.19], [2.76, 5.78, 11.49], [2.76, 7.51, 11.72], [2.77, 7.67, 13.39], [0.92, 5.72, 13.98], [0.92, 5.55, 15.65], [0.92, 7.72, 15.87], [2.77, 5.85, 16.18], [0.92, 5.85, 18.0], [2.77, 3.98, 18.31], [2.77, 6.15, 18.53], [2.77, 5.99, 20.2], [0.92, 4.04, 20.79], [0.92, 3.95, 22.44], [0.89, 6.04, 22.71], [2.72, 4.22, 23.13], [0.97, 7.96, 24.96], [2.76, 6.23, 25.49], [2.75, 8.44, 25.17], [2.92, 8.6, 27.09], [0.92, 7.92, 7.16], [0.92, 8.09, 8.82], [0.92, 9.82, 9.03], [2.76, 7.79, 9.36], [-6.46, 7.8, 11.19], [-4.61, 5.78, 11.49], [-4.61, 7.51, 11.72], [-4.61, 7.67, 13.39], [0.92, 9.62, 13.98], [0.92, 9.45, 15.65], [-6.45, 7.72, 15.87], [-4.61, 5.85, 16.18], [0.92, 9.75, 18.0], [2.77, 7.89, 18.31], [-4.61, 6.15, 18.53], [-4.61, 5.99, 20.2], [0.92, 7.94, 20.79], [0.9, 7.87, 22.45], [0.95, 9.91, 22.7], [2.75, 8.01, 23.07], [-6.49, 8.03, 25.29], [-4.6, 6.31, 25.19], [-4.61, 8.42, 25.33], [-4.91, 8.97, 27.27], [4.61, 4.01, 7.16], [4.61, 4.18, 8.82], [4.6, 5.92, 9.03], [6.45, 3.89, 9.36], [-2.77, 3.9, 11.19], [-0.93, 1.88, 11.49], [-0.92, 3.61, 11.72], [-0.92, 3.77, 13.39], [4.61, 5.72, 13.98], [4.61, 5.55, 15.65], [-2.77, 3.82, 15.87], [-0.92, 1.95, 16.18], [4.61, 5.85, 18.0], [6.45, 3.98, 18.31], [-0.92, 2.25, 18.53], [-0.92, 2.08, 20.2], [4.61, 4.04, 20.79], [4.63, 3.98, 22.46], [4.65, 6.03, 22.67], [6.52, 3.98, 23.11], [-2.85, 4.08, 24.81], [-0.93, 2.0, 25.28], [-0.96, 3.77, 25.33], [-1.83, 3.74, 27.12], [-2.6, 5.89, 37.82], [1.83, 9.4, 37.61], [-4.81, 7.06, 35.45], [-3.33, 4.33, 35.54], [-2.6, 5.89, 33.12], [1.83, 9.4, 33.12], [-4.67, 6.96, 30.74], [-3.27, 4.29, 30.75], [-2.39, 5.93, 27.54], [1.7, 9.48, 28.6], [0.35, 0.43, 37.82], [4.78, 3.94, 37.61], [5.52, 5.5, 35.45], [-0.39, 10.57, 35.54], [0.35, 0.43, 33.12], [4.78, 3.94, 33.12], [5.52, 5.54, 30.78], [-0.35, 10.61, 30.72], [-6.75, 8.16, 28.24], [4.82, 3.97, 28.69], [3.3, 6.67, 37.82], [0.35, 6.28, 37.61], [1.09, 7.84, 35.45], [2.56, 5.11, 35.54], [3.3, 6.67, 33.12], [0.35, 6.28, 33.12], [1.17, 7.81, 30.69], [2.63, 5.04, 30.61], [3.52, 6.54, 27.86], [0.71, 6.23, 28.57], [-1.12, 9.01, 37.82], [-4.07, 8.62, 37.61], [4.04, 2.38, 35.45], [-1.86, 7.45, 35.54], [-1.12, 9.01, 33.12], [-4.07, 8.62, 33.12], [-3.34, 10.14, 30.75], [-1.76, 7.43, 30.75], [-1.05, 9.21, 28.12], [-3.57, 8.35, 28.71], [1.82, 3.55, 37.82], [-1.12, 3.16, 37.61], [-0.38, 4.72, 35.45], [1.09, 1.99, 35.54], [1.83, 3.55, 33.12], [-1.12, 3.16, 33.12], [-0.38, 4.77, 30.64], [1.11, 1.97, 30.79], [1.85, 3.36, 28.05], [-0.75, 2.94, 28.67]], "largest_force_eV_per_A": 0.129}, "notes_on_the_results": {"known_limit": "Against measurements of liquid metals on crystals with a gap, this method's works of separation did worse than predicting no change. They are those of ideal, clean faces, and can be many times the measured ones, above all on diamond, SiC and nitrides. Where our DFT code holds a lanthanide's 4f shell in the core, it uses pslibrary's PAW files with an added f projector. That projector was set by agreement with VASP, so a repeat in VASP isn't wholly independent. ", "warnings": ["The Fermi level has reached r²SCAN's own conduction band, whose carriers hold it back, so the barriers are less sure. The edges are read just behind the relaxed atoms.", "The joined cell has rearranged, moving an atom of O in MoO₃ by 1.4 Å, and another search could end elsewhere."]}, "run_times": ["structure search with the learned potential PET-MAD and D3 (194 atoms): 593 s on 16 vCPUs (AMD EPYC).", "r²SCAN+rVV10 potentials and edges of a bulk crystal in our DFT code (16 atoms): 6 s on 16 vCPUs (AMD EPYC).", "HSE06 band edges of a bulk crystal in our DFT code (16 atoms): 13 s on 16 vCPUs (Intel Xeon).", "r²SCAN+rVV10 relaxation of a slab in our DFT code, 3 runs (50 to 194 atoms): 60 to 2,341 s each on 16 vCPUs (AMD EPYC).", "r²SCAN+rVV10 single point of a slab in our DFT code (194 atoms): 258 s on 60 vCPUs (AMD EPYC).", "r²SCAN+rVV10 single point of a slab in our DFT code, 2 runs (50 to 144 atoms): 84 to 187 s each on 16 vCPUs (AMD EPYC)."]}